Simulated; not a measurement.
{"property": "cleavage with guests", "host": "Ru", "host_structure": "hcp", "plane": "(0 0 0 1)", "guest": "B between sites", "coverage": "3.95 per nm², which is 1 in 4 of the plane's own cells", "series": ["The cleavage of hcp Ru on (0 0 0 1), with guests between sites, 1 in 4 cells", "The cleavage of hcp Ru on (0 0 0 1), with B between sites"], "definition": "The guests lie in an ordered sheet at the cut. The work of separation is the energy to part the crystal at a cut, per unit area, and so is the sum of the two new faces' energies. The rigid one moves the two sides apart with no atom relaxed, and the traction is its slope with the opening. The relaxed work's change for each guest is the guest's energy on the new face less that in the crystal, which is the segregation energy in Rice and Wang's theory of embrittlement. A negative one weakens the crystal. The number of guests is fixed, as in a fast fracture, and every cell is neutral. The relaxed work takes them from their lowest form in the crystal to their lowest on a face, and the rigid one parts the crystal as it has relaxed around them. The rigid values are those of one cut. The cut one layer further along, or one that leaves the guests on the other half, can be weaker. Other defects of the same atoms in the crystal, such as a guest on a host atom's site, with that atom pushed out, weren't searched, and may be lower. The z axis is the plane's normal, so a slab's upper face is (0 0 0 1).", "method": "r²SCAN in VASP 6.6.1 (a patched build), on 32 sites that are 17.0 Å thick, in a cell of 5.41 × 5.41 Å at 60°, with about 12.5 Å of vacuum once they're apart. The learned potential PET-MAD ranked the plane's cuts, of which r²SCAN's lowest was taken, and searched the clean faces for a reconstruction in this cell. It then relaxed the guest from a grid over the faces and from just under them, and from the crystal's empty spheres near the cut, in 137 relaxations. r²SCAN relaxed the lowest forms, and every value and structure here is DFT's. In the crystal the plane's lattice and the cell's lean were held, and its height relaxed on the coarser mesh, so the traction at no opening isn't quite zero. The guest was given no moment of its own in its relaxations. In the guest's relaxations, the host's own atoms were given moments only on a face whose clean form has some. Proposed forms in which a layer peels off, or a whole dense plane of a clean face slides onto other sites, were left out, since in a metastable crystal they begin another phase. The slab's middle, with 8 of its atoms, was held as in the crystal. The rest was relaxed on 25 k-points, and the energy is on 75 k-points, with Methfessel–Paxton smearing of 0.16 eV and, where its faces differ, a dipole correction. A relaxation had that only if the slab has a gap and its two vacuum levels differ by over 1 eV. The closed cell has the same points in the plane, and its cut was opened by lengthening its third vector, with fewer points along that as it opens, which can move the curve's tail by up to 3% of the work. All values are from plane waves to 600 eV and the PAW datasets Ru_sv_GW and B_GW. Stresses were corrected for the basis's Pulay stress. Moments, parallel on each face, were tried on any d elements among the atoms that lose bonds. A magnetic state is given if it's over 4 meV lower, so where moments are just setting in, a traction can be too high by a few per cent of the peak. PBEsol, RPBE and r²SCAN+rVV10 repeated the key energies, and the traction at r²SCAN's peak, as single points on its structures, strained to their own lattices, but for r²SCAN+rVV10, which is on r²SCAN's. The other functionals had the starting moments of r²SCAN's magnetic states, and tried no others. Bader's charges are from critic2. Neighbours are listed out to 3.22 Å, or to 1.22 times the nearest one's distance if that is more, and gaps are those on the k-mesh. There is no spin–orbit coupling, zero-point motion or temperature.", "known_errors": "Values of this sort haven't been checked against measurements. In a few tests, a finer k-mesh, a thicker slab or single points in a second code, our DFT code, moved a guest's change in the relaxed work by about 0.01 eV, or under 1% of its cell's work. A harder search of 9 random cases moved none by over 0.01 eV. Those forms are included, but a face, or a guest on a site, may have a lower one too. The changes in the rigid work and the traction depend far more on the guest's form, and on how it lies to the cut: with N in AlN, two equally low forms give the first as 0.0 and −1.0 eV. ", "change_in_the_relaxed_work_eV_per_guest": {"r2SCAN": -1.17, "PBEsol": -1.12, "RPBE": -0.94, "r2SCAN+rVV10": -1.18}, "agreement_on_that_change": "The methods agree on the sign. They span 0.24 eV, or 22% of their mean size.", "change_in_the_relaxed_work_percent": {"r2SCAN": -12.9, "PBEsol": -11.7, "RPBE": -11.9, "r2SCAN+rVV10": -11.5}, "change_in_the_rigid_work_eV_per_guest": {"r2SCAN": -0.6, "PBEsol": -0.55, "RPBE": -0.4, "r2SCAN+rVV10": -0.62}, "change_in_the_peak_traction_percent": {"r2SCAN": -3.9, "PBEsol": -2.3, "RPBE": -0.9, "r2SCAN+rVV10": -4.1}, "agreement_on_the_traction's_change": "A method is within 1.5 percentage points of zero, so the sign is unsure. The methods span 3.2 percentage points, or 114% of their mean size.", "relaxed_work_of_separation_J_per_m2": {"with_guests": {"r2SCAN": 5.0, "PBEsol": 5.41, "RPBE": 4.29, "r2SCAN+rVV10": 5.78}, "clean": {"r2SCAN": 5.74, "PBEsol": 6.12, "RPBE": 4.87, "r2SCAN+rVV10": 6.53}}, "peak_traction_GPa": {"with_guests": {"r2SCAN": 38.1, "PBEsol": 41.1, "RPBE": 34.6, "r2SCAN+rVV10": 40.3}, "clean": {"r2SCAN": 39.6, "PBEsol": 42.1, "RPBE": 34.9, "r2SCAN+rVV10": 42.0}}, "cut": {"bonds_broken_in_the_cell": "12 Ru–Ru of 2.64 Å", "outermost_atoms": "4 Ru on both faces", "gap_between_its_atomic_planes_ang": 2.13}, "perfect_crystal_r2SCAN": {"space_group": "P6_3/mmc (194)", "conventional_cell_to_which_the_indices_refer": {"a_ang": 2.704, "c_ang": 4.26, "gamma": 120.0}, "atoms": [{"element": "Ru", "neighbours_ang": "6 Ru at 2.641, 6 Ru at 2.704", "bader_charge_e": 0.0}]}, "guest_in_the_crystal_r2SCAN": {"distance_from_the_cut's_middle_ang": 0.0, "neighbours_ang": "6 Ru at 2.032", "bader_charge_e": -0.1, "expansion_along_the_normal_on_the_coarser_mesh_ang": 0.16, "that_on_the_finer_mesh_estimated_from_its_remaining_stress_ang": 0.21, "starts_on_the_coarser_mesh": [{"start": "one of the search's", "ended": "as the one given"}, {"start": "a shake of the best", "energy_eV": 0.0}], "structure": {"cell_ang": [[5.408, 0.0, 0.0], [2.704, 4.684, 0.0], [0.0, 0.0, 17.204]], "atoms_ang": ["Ru -1.363 -0.689 1.167", "Ru -1.363 0.778 3.346", "Ru -1.363 -0.792 5.400", "Ru -1.363 0.778 7.527", "Ru -1.363 -0.783 9.655", "Ru -1.363 0.778 11.776", "Ru -1.363 -0.768 13.907", "Ru -1.363 0.778 16.067", "Ru -0.093 1.512 1.167", "Ru -0.024 3.127 3.274", "Ru -0.003 1.563 5.400", "Ru -0.011 3.120 7.526", "Ru -0.011 1.559 9.655", "Ru -0.003 3.116 11.782", "Ru -0.024 1.551 13.907", "Ru -0.093 3.167 16.014", "Ru 1.341 -0.783 1.114", "Ru 1.341 0.763 3.274", "Ru 1.341 -0.783 5.406", "Ru 1.341 0.778 7.526", "Ru 1.341 -0.783 9.654", "Ru 1.341 0.787 11.782", "Ru 1.341 -0.783 13.835", "Ru 1.341 0.684 16.014", "Ru 2.775 1.512 1.167", "Ru 2.706 3.127 3.274", "Ru 2.685 1.563 5.400", "Ru 2.694 3.120 7.526", "Ru 2.694 1.559 9.655", "Ru 2.685 3.116 11.782", "Ru 2.706 1.551 13.907", "Ru 2.775 3.167 16.014", "B 1.341 2.339 17.192"]}}, "guest_on_a_face_r2SCAN": {"face": "upper", "height_over_the_host's_outermost_atom_ang": 1.16, "neighbours_ang": "3 Ru at 2.012", "bader_charge_e": 0.06, "work_function_eV": {"upper_face": 5.48, "lower_face": 5.01}, "starts_on_the_coarser_mesh": [{"start": "one of the search's", "ended": "as the one given"}, {"start": "one of the search's", "energy_eV": 0.48, "face": "upper", "height_over_the_host's_outermost_atom_ang": 1.22, "neighbours_ang": "3 Ru at 2.025"}, {"start": "a shake of the best", "energy_eV": 0.0}], "structure": {"cell_ang": [[5.408, 0.0, 0.0], [2.704, 4.684, 0.0], [0.0, 0.0, 27.4]], "atoms_ang": ["Ru -1.353 -0.782 6.334", "Ru -1.349 0.779 8.380", "Ru -1.357 -0.784 10.517", "Ru -1.352 0.780 12.641", "Ru -1.352 -0.781 14.771", "Ru -1.351 0.780 16.897", "Ru -1.366 -0.789 19.031", "Ru -1.279 0.739 21.129", "Ru 0.001 1.562 6.334", "Ru 0.001 3.122 8.363", "Ru 0.001 1.567 10.517", "Ru 0.001 3.122 12.641", "Ru 0.001 1.561 14.771", "Ru 0.001 3.122 16.845", "Ru 0.001 1.578 19.031", "Ru 0.001 3.122 21.063", "Ru 1.354 -0.782 6.334", "Ru 1.350 0.779 8.380", "Ru 1.358 -0.784 10.517", "Ru 1.353 0.780 12.641", "Ru 1.353 -0.781 14.771", "Ru 1.352 0.780 16.897", "Ru 1.367 -0.789 19.031", "Ru 1.280 0.739 21.129", "Ru 2.705 1.561 6.338", "Ru 2.705 3.125 8.380", "Ru 2.705 1.561 10.504", "Ru 2.705 3.122 12.641", "Ru 2.705 1.561 14.771", "Ru 2.705 3.123 16.897", "Ru 2.705 1.561 19.022", "Ru 2.705 3.206 21.129", "B 2.705 1.561 22.288"]}}, "clean_slab_r2SCAN": {"work_function_eV": 4.99, "largest_move_from_the_crystal's_sites_ang": 0.09}, "rigid_opening_with_guests_r2SCAN": {"columns": ["opening_ang", "energy_J_per_m2", "traction_GPa"], "rows": ["0 | 0.0 | 0.78", "0.25 | 0.426 | 29.1", "0.45 | 1.098 | 36.9", "0.59 | 1.622 | 38.1", "0.65 | 1.85 | 37.9", "0.9 | 2.752 | 34.0", "1.4 | 4.131 | 21.1", "2.2 | 5.13 | 6.47", "apart | 5.54 | –"]}, "rigid_opening_clean_r2SCAN": {"columns": ["opening_ang", "energy_J_per_m2", "traction_GPa"], "rows": ["0 | 0.0 | 0.15", "0.25 | 0.514 | 33.9", "0.45 | 1.261 | 39.5", "0.5 | 1.456 | 39.6", "0.65 | 2.04 | 38.6", "0.9 | 2.95 | 34.0", "1.4 | 4.334 | 21.6", "2.2 | 5.421 | 7.57", "apart | 5.916 | –"]}, "run_times": ["r²SCAN relaxation of the crystal, in VASP (2 atoms): 491 s on 16 vCPUs (AMD EPYC).", "a search of cuts and their faces on the learned potential PET-MAD (8 atoms): 147 s on 16 vCPUs (AMD EPYC).", "r²SCAN relaxation of a slab, in VASP (8 atoms): 353 s on 16 vCPUs (AMD EPYC).", "r²SCAN trial of moments, in VASP (8 atoms): 485 s on 16 vCPUs (AMD EPYC).", "r²SCAN relaxation of a slab, from a shake, in VASP (8 atoms): 817 s on 16 vCPUs (AMD EPYC).", "a search of faces in a wider cell on the learned potential PET-MAD (32 atoms): 318 s on 16 vCPUs (AMD EPYC).", "r²SCAN relaxation of a slab, in VASP, 3 runs (32 to 33 atoms): 569 to 1,576 s each on 32 vCPUs (AMD EPYC).", "r²SCAN trial of moments, in VASP (32 atoms): 3,075 s on 32 vCPUs (AMD EPYC).", "r²SCAN relaxation of a slab, from a shake, in VASP, 2 runs (32 to 33 atoms): 4,994 to 7,187 s each on 32 vCPUs (AMD EPYC).", "a search of a guest's sites on the learned potential PET-MAD (32 atoms): 95 s on 16 vCPUs (AMD EPYC).", "r²SCAN single point of the closed cell, in VASP, 3 runs (32 to 33 atoms): 388 to 937 s each on 32 vCPUs (AMD EPYC, Intel Xeon).", "r²SCAN single point of a slab, in VASP, 4 runs (32 to 33 atoms): 1,100 to 4,636 s each on 32 vCPUs (AMD EPYC).", "r²SCAN single point of a partly opened cut, in VASP, 14 runs (32 to 33 atoms): 675 to 1,479 s each on 32 vCPUs (AMD EPYC, Intel Xeon).", "PBEsol relaxation of the crystal, in VASP (2 atoms): 73 s on 16 vCPUs (AMD EPYC).", "PBEsol single point of the closed cell, in VASP, 2 runs (32 to 33 atoms): 537 to 603 s each on 32 vCPUs (AMD EPYC).", "PBEsol single point of a slab, in VASP, 4 runs (32 to 33 atoms): 513 to 779 s each on 32 vCPUs (AMD EPYC).", "PBEsol single point of a partly opened cut, in VASP, 2 runs (32 to 33 atoms): 635 to 1,051 s each on 32 vCPUs (AMD EPYC).", "RPBE relaxation of the crystal, in VASP (2 atoms): 80 s on 16 vCPUs (AMD EPYC).", "RPBE single point of the closed cell, in VASP, 2 runs (32 to 33 atoms): 591 to 747 s each on 32 vCPUs (AMD EPYC).", "RPBE single point of a slab, in VASP, 4 runs (32 to 33 atoms): 513 to 984 s each on 32 vCPUs (AMD EPYC).", "RPBE single point of a partly opened cut, in VASP, 2 runs (32 to 33 atoms): 788 to 971 s each on 32 vCPUs (AMD EPYC).", "r²SCAN+rVV10 single point of the closed cell, in VASP, 2 runs (32 to 33 atoms): 766 to 1,027 s each on 32 vCPUs (AMD EPYC).", "r²SCAN+rVV10 single point of a slab, in VASP, 4 runs (32 to 33 atoms): 769 to 1,962 s each on 32 vCPUs (AMD EPYC).", "r²SCAN+rVV10 single point of a partly opened cut, in VASP, 2 runs (32 to 33 atoms): 1,052 to 1,291 s each on 32 vCPUs (AMD EPYC, Intel Xeon).", "a search of a guest's sites under the faces on the learned potential PET-MAD (32 atoms): 41 s on 16 vCPUs (AMD EPYC).", "a search of a guest's sites in the crystal on the learned potential PET-MAD (32 atoms): 96 s on 16 vCPUs (Intel Xeon).", "r²SCAN relaxation of the crystal with its guest, in VASP (33 atoms): 2,051 s on 32 vCPUs (AMD EPYC).", "r²SCAN relaxation of the crystal with its guest, from a shake, in VASP (33 atoms): 4,942 s on 32 vCPUs (AMD EPYC)."]}